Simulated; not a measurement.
{"material": "R-3m RbLaO₂(0001) on I4₁/a CaZnF₄(112)", "family": "junctions of semiconductors and insulators", "design": {"substrate": "CaZnF4", "film": "RbLaO2", "fit": 1}, "method": "One abrupt interface between two stoichiometric slabs in vacuum, at 0 K, with the film strained to the substrate. Indices are on the axes of each space group's standard setting. Each crystal was relaxed beforehand in r²SCAN+rVV10 in VASP. The learned potential PET-MAD ranked its faces and endings, and with D3 chose the arrangement, and but for magnetic metals and some other magnets set the film's thinning and inner displacements and each slab's far face, which DFT holds as they are. r²SCAN+rVV10 in our DFT code (PAW, 480 eV, dipole correction) relaxed up to 6 Å on each side of the interface, and the same atoms of each slab alone, for up to three pairs of endings. The values are those of the pair with the highest work of separation less the cost of its two cuts, which is the potential's less what the bare slabs gain in DFT. Band edges are those of the unstrained bulk crystals in HSE06, plus any spin–orbit shift from r²SCAN in VASP, lined up by the atoms' potentials in each slab's middle, and followed to the interface along any field there.", "check_against_measurements": {"summary": "The valence offsets were compared with published measurements on 103 pairs, whatever face was measured, and the conduction offsets on 40, many of them derived from measured gaps. They were 0.91 and 0.93 eV off (root mean square). Half of the valence offsets were within 0.38 eV, but 19 missed by over 1 eV, and the worst by 3.9 eV. Sorted afterwards, those with a face that is said to be made neutral by a partly filled plane, or with a warning of a field, did no better than predicting no change, and those with a gap of over 6 eV were about 1.2 eV off. The work and the dipole are unchecked. About a fifth of the library was added after this comparison: most of its magnets, ordered alloys and semimetals, every crystal of over 24 atoms, and those with Pr, Nd or a noble gas.", "properties": {"valence offset": {"bar": "missed, with a mean error in a change of 0.92 eV, against a bar of 0.35 and 1.76 for predicting no change", "least_change_taken_as_resolved": "0.95 eV"}, "conduction offset": {"bar": "missed, with a mean error in a change of 0.70 eV, against a bar of 0.35 and 1.42 for predicting no change", "least_change_taken_as_resolved": "0.95 eV"}}}, "known_limit": "Our DFT code often warns that a k-mesh, which is shifted off Γ, lacks the crystal's symmetry. For 107 bulk crystals with that warning, the HSE06 gaps were within 0.1 eV of VASP's. Its effect on the slabs is untested.", "warnings": ["Nothing tests how far the two crystals would react in time, or whether this interface could be grown. Other faces, endings or oxygen contents can give very different values."], "caution": "Some of these results are doubtful; see the notes after them.", "substrate": {"formula": "CaZnF4", "space_group": "I4_1/a", "lattice_lengths_A": [5.239, 5.239, 10.921], "face": "(112)", "cells_in_the_ending": 1, "outer_planes_before_relaxing": "F, F₂ at 0.4 Å, F at 0.8 Å, Ca₂Zn₂ at 1.2 Å", "on_the_relaxed_bare_face": "each element's outermost atom lies at a depth of 0.0 Å for F, 0.8 Å for Zn and 0.9 Å for Ca", "hse06_gap_eV": 7.82, "r2scan_rvv10_gap_without_spin_orbit_coupling_eV": 6.02, "spin_orbit_coupling_included": true, "bare_ionisation_energy_eV": 10.01, "bare_electron_affinity_eV": 2.19}, "film": {"formula": "RbLaO2", "space_group": "R-3m", "lattice_lengths_A": [3.722, 3.722, 19.47], "face": "(0001)", "cells_in_the_ending": 2, "outer_planes_before_relaxing": "Rb, O₂ at 2.1 Å", "on_the_relaxed_bare_face": "each element's outermost atom lies at a depth of 0.0 Å for Rb, 1.7 Å for O and 2.8 Å for La", "note": "The lattice lengths are the unstrained crystal's, and the bare levels the strained film's.", "hse06_gap_eV": 4.75, "r2scan_rvv10_gap_without_spin_orbit_coupling_eV": 3.78, "spin_orbit_coupling_included": true, "bare_ionisation_energy_eV": 2.37, "bare_electron_affinity_eV": -2.38}, "fit": "4 cells of RbLaO₂(0001) on 1 of CaZnF₄(112), with [1-100] along [11-1], in 48.9 Å² and 120 atoms; the film is strained by +2.4% and −0.5% in the plane and −0.6% along its normal", "values": {"valence_offset_eV": 6.84, "conduction_offset_eV": 3.77, "work_of_separation_J_per_m2": 0.23, "shortest_distance_across_A": 2.9, "interface_dipole_eV": -0.8, "alignment": "staggered (type II), with the lower conduction edge in CaZnF₄ and the higher valence edge in RbLaO₂"}, "standard_errors": {"valence_offset_eV": 0.2, "conduction_offset_eV": 0.2, "interface_dipole_eV": 0.2}, "definitions": {"valence_offset_eV": "The film's valence edge less the substrate's.", "conduction_offset_eV": "The film's conduction edge less the substrate's.", "work_of_separation_J_per_m2": "The energy to part the interface into two relaxed slabs, with the film still strained.", "shortest_distance_across_A": "The shortest distance between an atom of the substrate and one of the film.", "interface_dipole_eV": "How far joining raises the film's levels against the substrate's, from where a common vacuum level puts them.", "standard_errors": "Rough allowances for tied endings, a field in a slab, charge in r²SCAN's bands or a semimetal's gap on the k-mesh. They aren't statistical, and leave out the method's own error."}, "search": ["the learned potential PET-MAD, with D3's dispersion, relaxed 32 placings, and has a work of separation of 0.82 J/m² for this one", "CaZnF₄ ends, before relaxing and in one cell of its face, in F, F₂ at 0.4 Å, F at 0.8 Å, Ca₂Zn₂ at 1.2 Å", "RbLaO₂(0001) is made neutral by a partly filled outer plane, and ends, before relaxing and in 2 cells of its face, in Rb, O₂ at 2.1 Å"], "other_endings": [], "bonding": "shortest distance across 2.90 Å (Rb–F, the film's atom first); contacts within 1.17 times their covalent radii and 0.7 Å of both atoms' shortest: Rb–F 6.1 per nm² at 2.90–3.12 Å", "structure": {"cell_A": [[6.599, 0.0, 0.0], [0.0, 7.41, 0.0], [0.0, 0.0, 53.76]], "symbols": "F F F F Ca Ca Zn Zn F F F F F F F F Ca Ca Zn Zn F F F F F F F F Ca Ca Zn Zn F F F F F F F F Ca Ca Zn Zn F F F F F F F F Ca Ca Zn Zn F F F F F F F F Ca Ca Zn Zn F F F F Rb O O La La O O Rb Rb O O La La O O Rb Rb O O La La O O Rb Rb O O La La O O Rb Rb O O La La O O Rb Rb O O La La O O Rb", "substrate_atoms": 72, "positions_from_the_learned_potential_A": [[4.36, 2.46, 7.45], [0.54, 7.21, 8.23], [4.39, 5.48, 7.91], [0.6, 4.02, 8.21], [6.09, 1.92, 8.63], [3.01, 3.8, 8.57], [6.12, 5.58, 8.64], [2.54, 0.09, 9.12], [1.88, 1.85, 8.93], [4.43, 0.43, 9.47], [2.3, 5.7, 9.62], [4.92, 3.53, 9.87], [6.23, 5.89, 10.58], [2.41, 3.48, 11.06], [6.48, 1.53, 10.89], [2.49, 0.29, 11.33], [1.56, 5.53, 11.78], [4.9, 0.02, 11.71], [1.51, 1.95, 11.77], [4.79, 3.73, 11.77], [3.91, 5.4, 12.14], [0.01, 3.92, 12.51], [4.28, 2.05, 12.58], [0.27, 7.13, 12.92], [1.67, 2.13, 13.67], [4.33, 7.19, 14.04], [1.92, 5.28, 14.05], [4.64, 3.93, 14.5], [3.66, 1.85, 14.83], [0.36, 3.7, 14.83], [3.66, 5.56, 14.83], [0.36, -0.0, 14.83], [5.97, 1.63, 15.16], [2.1, 0.28, 15.62], [6.29, 5.78, 15.62], [2.35, 3.43, 15.99], [3.75, 5.84, 16.74], [6.41, 3.48, 17.11], [4.0, 1.57, 17.11], [0.12, 0.22, 17.57], [5.74, 5.56, 17.9], [2.44, -0.0, 17.9], [5.74, 1.85, 17.9], [2.44, 3.7, 17.9], [1.46, 5.33, 18.23], [4.18, 3.98, 18.69], [1.77, 2.08, 18.69], [4.43, 7.13, 19.06], [5.83, 2.13, 19.81], [1.96, 7.18, 20.27], [6.07, 5.38, 20.27], [2.25, 3.88, 20.74], [1.2, 1.83, 20.93], [4.56, 3.74, 20.93], [1.28, 5.52, 20.93], [4.6, 7.3, 20.91], [3.68, 1.58, 21.48], [6.23, 0.31, 21.84], [3.86, 5.81, 21.89], [6.5, 3.36, 22.15], [1.22, 5.67, 22.89], [4.04, 3.54, 23.32], [1.68, 1.44, 23.24], [4.28, 0.13, 24.06], [3.18, 5.52, 24.13], [0.04, 7.36, 24.02], [3.54, 1.76, 23.54], [0.07, 3.72, 24.04], [5.64, 5.28, 24.69], [1.77, 3.89, 24.96], [6.01, 2.05, 24.79], [1.75, 6.84, 25.35], [1.28, 1.51, 46.31], [3.2, 1.51, 44.37], [0.1, 3.36, 44.55], [5.45, 1.51, 43.44], [2.18, 3.36, 43.22], [1.02, 1.51, 42.09], [4.44, 3.36, 42.16], [6.56, 3.37, 40.12], [3.26, 1.51, 40.12], [2.16, 3.37, 38.07], [5.46, 1.51, 38.07], [4.36, 3.37, 36.89], [1.06, 1.51, 36.89], [6.56, 3.37, 35.71], [3.26, 1.51, 35.71], [5.46, 1.51, 33.67], [2.16, 3.37, 33.67], [1.07, 1.52, 31.78], [4.29, 3.36, 31.7], [3.27, 1.52, 30.39], [6.53, 3.37, 30.58], [5.5, 1.52, 29.47], [2.04, 3.37, 29.34], [0.98, 1.54, 27.42], [1.28, 5.22, 46.31], [3.2, 5.21, 44.37], [0.1, 7.07, 44.55], [5.45, 5.21, 43.44], [2.18, 7.07, 43.22], [1.02, 5.21, 42.09], [4.44, 7.06, 42.16], [6.56, 7.07, 40.12], [3.26, 5.22, 40.12], [2.16, 7.07, 38.07], [5.46, 5.22, 38.07], [4.36, 7.07, 36.89], [1.06, 5.22, 36.89], [6.56, 7.07, 35.71], [3.26, 5.22, 35.71], [5.46, 5.22, 33.67], [2.16, 7.07, 33.67], [1.07, 5.22, 31.77], [4.29, 7.08, 31.7], [3.26, 5.22, 30.38], [6.53, 7.08, 30.58], [5.49, 5.22, 29.49], [2.04, 7.08, 29.35], [0.77, 5.2, 27.42]], "relaxed_positions_A": [[4.36, 2.46, 7.45], [0.54, 7.21, 8.23], [4.39, 5.48, 7.91], [0.6, 4.02, 8.21], [6.09, 1.92, 8.63], [3.01, 3.8, 8.57], [6.12, 5.58, 8.64], [2.54, 0.09, 9.12], [1.88, 1.85, 8.93], [4.43, 0.43, 9.47], [2.3, 5.7, 9.62], [4.92, 3.53, 9.87], [6.23, 5.89, 10.58], [2.41, 3.48, 11.06], [6.48, 1.53, 10.89], [2.49, 0.29, 11.33], [1.56, 5.53, 11.78], [4.9, 0.02, 11.71], [1.51, 1.95, 11.77], [4.79, 3.73, 11.77], [3.91, 5.4, 12.14], [0.01, 3.92, 12.51], [4.28, 2.05, 12.58], [0.27, 7.13, 12.92], [1.67, 2.13, 13.67], [4.33, 7.19, 14.04], [1.92, 5.28, 14.05], [4.64, 3.93, 14.5], [3.66, 1.85, 14.83], [0.36, 3.7, 14.83], [3.66, 5.56, 14.83], [0.36, 0.0, 14.83], [5.97, 1.63, 15.16], [2.1, 0.28, 15.62], [6.29, 5.78, 15.62], [2.35, 3.43, 15.99], [3.75, 5.84, 16.74], [6.41, 3.48, 17.11], [4.0, 1.57, 17.11], [0.12, 0.22, 17.57], [5.74, 5.56, 17.9], [2.44, 0.0, 17.9], [5.74, 1.85, 17.9], [2.44, 3.7, 17.9], [1.46, 5.33, 18.23], [4.18, 3.98, 18.69], [1.77, 2.08, 18.69], [4.43, 7.13, 19.06], [5.83, 2.13, 19.81], [1.89, 7.2, 20.19], [6.09, 5.34, 20.21], [2.22, 3.88, 20.63], [1.21, 1.84, 21.0], [4.54, 3.75, 20.96], [1.28, 5.54, 20.96], [4.57, 7.34, 20.94], [3.64, 1.59, 21.45], [6.24, 0.31, 21.82], [3.79, 5.81, 21.78], [6.49, 3.4, 22.12], [1.23, 5.71, 22.88], [3.85, 3.59, 23.18], [1.67, 1.46, 23.27], [4.23, 0.05, 23.92], [3.15, 5.5, 24.2], [0.0, 7.36, 24.05], [3.57, 1.79, 23.65], [0.03, 3.71, 24.04], [5.58, 5.28, 24.54], [1.71, 3.84, 24.92], [5.69, 2.07, 24.52], [1.72, 6.84, 25.29], [1.29, 1.51, 46.34], [3.21, 1.5, 44.4], [0.11, 3.36, 44.58], [5.46, 1.5, 43.47], [2.19, 3.36, 43.25], [1.03, 1.5, 42.12], [4.45, 3.35, 42.19], [6.57, 3.36, 40.15], [3.27, 1.51, 40.15], [2.17, 3.36, 38.1], [5.47, 1.51, 38.1], [4.37, 3.36, 36.92], [1.07, 1.51, 36.92], [6.57, 3.36, 35.75], [3.27, 1.51, 35.75], [5.47, 1.51, 33.7], [2.17, 3.36, 33.7], [1.12, 1.51, 31.71], [4.3, 3.35, 31.62], [3.3, 1.51, 30.36], [6.56, 3.36, 30.58], [5.56, 1.51, 29.4], [2.04, 3.36, 29.26], [0.98, 1.52, 27.49], [1.29, 5.21, 46.34], [3.21, 5.21, 44.4], [0.11, 7.06, 44.58], [5.46, 5.21, 43.47], [2.19, 7.06, 43.25], [1.03, 5.21, 42.12], [4.45, 7.06, 42.19], [6.57, 7.06, 40.15], [3.27, 5.21, 40.15], [2.17, 7.06, 38.1], [5.47, 5.21, 38.1], [4.37, 7.06, 36.92], [1.07, 5.21, 36.92], [6.57, 7.06, 35.75], [3.27, 5.21, 35.75], [5.47, 5.21, 33.7], [2.17, 7.06, 33.7], [1.12, 5.21, 31.7], [4.3, 7.07, 31.62], [3.29, 5.21, 30.36], [6.56, 7.07, 30.58], [5.53, 5.21, 29.43], [2.04, 7.07, 29.26], [0.87, 5.2, 27.52]], "largest_force_eV_per_A": 0.039}, "notes_on_the_results": {"warnings": ["The slab of CaZnF₄ carries a field, by which its levels are put 0.21 eV lower at the interface than in its middle. The values are less sure for that.", "Alone, the slab of RbLaO₂ has states deep in its gap, as a face that isn't fully reconstructed does. Its bare levels, the dipole and the work may therefore be far from a real surface's, and so may the line-up where the crystals hardly bond.", "In r²SCAN's narrower gaps the two crystals' bands overlap, so charge that passes between them may make the offsets too small."]}, "run_times": ["structure search with the learned potential PET-MAD and D3 (120 atoms): 289 s on 16 vCPUs (AMD EPYC).", "r²SCAN+rVV10 potentials and edges of a bulk crystal in our DFT code, 2 runs (4 to 12 atoms): 8 to 9 s each on 16 vCPUs (AMD EPYC).", "HSE06 band edges of a bulk crystal in our DFT code, 2 runs (4 to 12 atoms): 8 to 11 s each on 16 vCPUs (AMD EPYC).", "r²SCAN+rVV10 relaxation of a slab in our DFT code, 3 runs (48 to 120 atoms): 55 to 890 s each on 16 vCPUs (AMD EPYC, Intel Xeon).", "r²SCAN+rVV10 single point of a slab in our DFT code, 3 runs (48 to 120 atoms): 60 to 289 s each on 16 vCPUs (Intel Xeon)."]}